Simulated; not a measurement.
{"material": "amorphous Ge₃₈Sb₁₄Te₃₂.₂S₁₅.₈", "family": "chalcogenide glasses", "design": {"Ge": 38, "As": 0, "Sb": 14, "Si": 0, "Ga": 0, "chalcogens": {"Te": 67, "S": 33}}, "nominal_atomic_percent": {"Ge": 38, "Sb": 14, "Te": 32.16, "S": 15.84}, "method": "One small cell of this glass, which a learned potential quenched from the melt. r²SCAN-D3 in the DFT code relaxed the atoms without spin, in a cell whose volume the potential had set, and HSE06 was run on the result. A gap lies between a cell's highest filled and lowest empty levels at Γ. The gap without tail states leaves about four orbitals per hundred atoms out of each band. The formation energy is from the elements' crystals, with no correction. The quench is many orders of magnitude faster than any real melt's, and the glass has no hydrogen or pores, so a deposited film may be denser or lighter. This composition may crystallise or unmix when it is really melted. In tests r²SCAN-D3 lowered the potential's resting cells by 20 to 75 meV/atom, so the potential's structures are approximate.", "check_against_measurements": "None of these values has been checked against measurements.", "atoms_in_the_cell": {"Ge": 30, "S": 13, "Sb": 10, "Te": 26}, "shows_crystalline_order": false, "formation_energy_ev_per_atom": -0.012, "r2scan_gap_ev": 0.315, "r2scan_gap_without_tail_states_ev": 1.15, "hse06_gap_ev": 0.512, "hse06_gap_without_tail_states_ev": 1.453, "relaxation": {"converged": true, "steps": 16, "energy_change_ev": -2.437, "largest_force_left_ev_per_angstrom": 0.047}, "structure_from_the_learned_potential": {"cubic_cell_side_angstrom": 13.291, "positions_angstrom": {"Ge": [[1.312, 5.834, 11.133], [2.545, 11.899, 10.776], [12.048, 6.943, 13.179], [9.559, 11.443, 6.657], [1.979, 1.555, 8.059], [11.873, 12.452, 6.241], [4.06, 2.573, 4.396], [7.669, 1.342, 13.092], [12.923, 9.201, 12.195], [6.006, 12.76, 12.564], [11.757, 5.597, 3.597], [8.955, 7.085, 6.069], [7.877, 9.938, 11.29], [8.086, 0.31, 9.739], [8.039, 2.129, 5.666], [1.383, 7.974, 9.329], [8.71, 7.428, 1.657], [7.427, 3.751, 12.108], [4.514, 1.317, 2.17], [11.018, 2.794, 7.27], [10.99, 10.507, 1.694], [5.75, 5.087, 6.712], [11.766, 10.713, 10.487], [1.48, 12.587, 3.199], [11.268, 8.201, 7.159], [13.113, 0.22, 8.393], [0.745, 2.713, 1.565], [11.257, 4.564, 12.34], [6.975, 6.465, 12.104], [3.609, 11.251, 2.465]], "S": [[9.873, 5.384, 4.88], [8.989, 7.458, 12.599], [10.295, 12.789, 1.804], [0.7, 0.416, 1.446], [5.685, 2.857, 6.061], [13.095, 10.579, 0.666], [3.696, 12.942, 12.471], [8.411, 5.085, 1.667], [9.473, 3.938, 11.091], [11.088, 1.194, 8.846], [11.186, 7.381, 2.02], [6.489, 11.893, 10.492], [8.825, 3.352, 7.601]], "Sb": [[10.294, 0.604, 12.939], [7.814, 5.745, 8.332], [12.907, 4.654, 8.05], [1.681, 9.41, 5.505], [3.176, 5.27, 7.446], [6.089, 5.13, 2.451], [2.053, 1.026, 5.314], [3.612, 2.328, 11.079], [0.503, 3.221, 4.31], [7.52, 12.141, 3.292]], "Te": [[1.201, 6.137, 0.48], [0.117, 12.947, 11.081], [13.279, 3.509, 10.784], [6.316, 6.85, 4.821], [7.218, 1.717, 2.382], [4.997, 11.974, 4.641], [7.486, 13.064, 7.068], [11.246, 2.944, 1.172], [3.016, 8.728, 3.095], [11.172, 1.456, 4.929], [2.346, 9.304, 11.504], [13.263, 7.073, 5.547], [11.183, 6.502, 9.22], [3.419, 12.625, 8.417], [6.309, 8.038, 10.068], [2.881, 4.97, 4.16], [6.476, 10.795, 0.986], [4.022, 3.302, 0.422], [9.009, 9.693, 4.77], [13.194, 10.08, 8.28], [3.804, 5.206, 10.377], [6.269, 2.491, 9.963], [5.271, 7.206, 0.713], [3.525, 8.089, 7.575], [12.723, 11.051, 4.046], [9.47, 10.033, 8.925]]}}, "structure_relaxed_by_dft": {"cubic_cell_side_angstrom": 13.291, "positions_angstrom": {"Ge": [[1.49, 5.968, 10.947], [2.785, 11.982, 10.996], [12.092, 6.957, 12.984], [9.607, 11.445, 6.796], [2.322, 1.465, 8.14], [11.939, 12.481, 6.368], [3.96, 2.378, 4.362], [7.675, 1.54, 13.203], [12.639, 9.422, 12.04], [6.261, 12.749, 12.875], [11.653, 5.429, 3.29], [8.913, 6.559, 5.945], [7.838, 9.825, 11.188], [8.085, 0.4, 9.994], [8.073, 1.939, 5.779], [0.956, 8.078, 9.426], [8.666, 7.519, 1.24], [7.408, 3.896, 12.081], [4.6, 1.167, 2.173], [11.079, 2.568, 7.361], [10.814, 10.57, 1.824], [5.749, 5.006, 6.675], [11.537, 11.196, 10.465], [1.5, 12.387, 3.495], [10.83, 8.188, 6.631], [0.3, 0.263, 8.998], [0.783, 2.722, 1.734], [11.285, 4.598, 12.206], [7.031, 6.589, 11.71], [3.637, 11.173, 2.613]], "S": [[9.843, 4.943, 4.615], [9.151, 7.618, 12.244], [10.37, 12.889, 2.085], [1.158, 0.465, 1.742], [5.568, 2.737, 6.06], [12.839, 10.616, 0.608], [3.967, 12.882, 12.76], [8.209, 5.117, 1.153], [9.557, 3.808, 11.057], [11.353, 0.852, 8.845], [11.105, 7.236, 1.748], [6.569, 12.026, 10.74], [8.904, 3.115, 7.734]], "Sb": [[10.257, 0.572, 13.159], [7.907, 5.624, 8.358], [12.844, 4.602, 7.823], [1.388, 9.197, 5.34], [3.112, 5.051, 7.209], [5.935, 5.263, 2.033], [1.857, 1.047, 5.445], [3.746, 2.333, 11.111], [0.303, 3.24, 4.459], [7.498, 12.321, 3.678]], "Te": [[1.322, 6.272, 0.263], [0.665, 0.11, 11.603], [0.032, 3.707, 10.6], [6.429, 6.782, 4.818], [7.2, 1.923, 2.454], [4.859, 12.064, 4.824], [7.499, 12.96, 7.368], [11.289, 3.001, 1.056], [2.918, 8.564, 3.162], [11.028, 1.463, 4.958], [2.176, 9.396, 11.574], [12.883, 6.942, 5.318], [10.999, 6.454, 8.817], [3.704, 12.499, 8.575], [6.258, 8.177, 9.629], [2.834, 4.86, 4.167], [6.943, 10.833, 1.285], [4.024, 3.33, 0.502], [8.794, 9.931, 4.813], [0.064, 10.93, 8.493], [3.894, 5.095, 10.318], [6.273, 2.5, 9.782], [5.3, 7.44, 0.368], [3.035, 7.838, 7.611], [12.496, 10.962, 4.113], [9.619, 9.877, 9.071]]}}, "run_times": ["a learned potential's quench at 0.5 K/ps in LAMMPS, 4 melts to a run, 4 runs (399 to 401 atoms): 6,459 to 6,501 s each on 4 vCPUs (AMD EPYC).", "a learned potential's quench of 6 small cells in LAMMPS (82 atoms): 160 s on 4 vCPUs (AMD EPYC).", "r²SCAN-D3 relaxation, 6 runs (76 to 82 atoms): 86 to 414 s each on 16 vCPUs (AMD EPYC, Intel Xeon).", "r²SCAN-D3 single point, 6 runs (76 to 82 atoms): 9 to 20 s each on 16 vCPUs (AMD EPYC, Intel Xeon).", "HSE06 single point, 6 runs (76 to 82 atoms): 24 to 40 s each on 16 vCPUs (AMD EPYC, Intel Xeon)."]}